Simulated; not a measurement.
{"film": "amorphous In₂O₃", "defect": "an added H₂ molecule", "series": "H₂ molecules in amorphous In₂O₃, from site to site", "method": "Plane-wave PAW DFT in our DFT code, at the one k-point (¼, ¼, ¼) and at the film's own fixed lattice. r²SCAN found the structures, with the middle of a smooth cutoff at 330 eV in the searches and then at 540 eV. HSE06, DD-PBE0 and HISS are single points at those structures, at 510 eV. DD-PBE0 has 1/ε∞ = 0.243 of exact exchange, by the film's calculated ε∞, and HISS is a double range-separated hybrid. An even number of electrons was relaxed without spin, and then tested for a lower magnetic state in r²SCAN, but in the hybrids only at saddles with a narrow gap. \"HSE06, relaxed\" is no single point, but has each structure converged again in HSE06. At each charge DFT relaxed starting structures about the site, and for a full shell that stayed there a learned potential proposed more. The lowest form at the site was taken, which needn't be the lowest in the cell. Where hops were searched, it then settled, step by step, into any lower minimum that it reaches with its electrons kept, either over less than 0.2 eV or, if that minimum is no hop away, by a way no higher than its lowest hop. Values are for the settled form unless they say otherwise. Only intact H₂ was searched, and a split pair may lie lower. Its turning is treated as a harmonic vibration, which is crude in a wide void. A hop moves an O or H by over 1.5 Å to another site, or changes what an H is bonded to. It keeps any trapped electrons at every minimum and saddle on its way, and in r²SCAN has a barrier back of at least 0.15 eV. Its barrier is r²SCAN's highest saddle over the start, with no zero-point energy or correction for images. Where it has several, those within 0.1 eV of that one were tested too, and some lower ones, as where its prefactor is large. Its rate adds the waiting time over any of them that lengthens the wait by a quarter or more in some method. An untested one may still be the slowest. A rate is along that one way, and counts no time in any minimum but the start. A hop's end may fall further. A single hop may be undone, so these aren't the activation energies of diffusion. Climbing-image nudged elastic bands (NEBs) ran towards the likeliest neighbouring minima. A saddle was sought at each hump, and any that converged was relaxed down both sides, until saddles, or NEBs with no hump, joined the two ends, or a few rounds had run. The lowest hops found are given, with each sort of end in turn. Rates are from harmonic transition-state theory with quantum modes and no thermal expansion, times Skodje and Truhlar's tunnelling factor for a parabolic barrier. A prefactor is one saddle's rate divided by exp(−barrier/kT), so it includes the zero-point energy, which the barrier leaves out. Every method's rate has r²SCAN's prefactor, in which any other mode within 15 cm⁻¹ of zero counts as 15. The modes are the whole cell's, at the lower cutoff. Structures and charges are r²SCAN's. In, Ga and Zn count as bonded to O within 2.65, 2.35 and 2.5 Å, and to H within 2.45, 2.2 and 2.25. A bond to O is broken or made if it passes that by 0.15 Å on both sides. Coordinates are in Å from the O, the vacant site, the H or the middle of two H.", "film's_making": "The film is modelled by 7 cubic, periodic and stoichiometric cells of 180 atoms, with no surface and no hydrogen of their own. A learned potential cooled each from a melt, at 30 K/ps from 1,900 to 700 K, at no pressure. Most compositions were cooled more slowly, but those like this one then tend to crystallise. 5 more of this film's cells were dropped for beginning to crystallise. r²SCAN relaxed the cells to zero pressure, though a cube keeps a shear stress of about 1 GPa, and aged them: it put a vacancy (neutral, and +2) or a proton at each O, or a hydride beside each metal atom, relaxed, undid that and relaxed again, and kept any form that was over 0.04 eV lower with no O–O or metal–metal bond. A wider search can still find lower ones. A sputtered or ALD film isn't made so, and its structure may differ.", "known_errors": "At 34 sites r²SCAN's search was repeated with twice the effort and another seed. Of their 50 lowest barriers, 37 stayed within 0.05 eV. The rest moved by a median of 24%, and three several-fold, mostly as the defect began in another form. At the full cutoff and with opposite finite differences, 12 hops' r²SCAN prefactors moved by 0.08 of a decade (root mean square; 20%), but the harmonic approximation itself wasn't tested. Converged again in cells eight times as large, in r²SCAN at the lower cutoff, 61 barriers moved by 0.10 eV (root mean square; 12% of their mean), and most where the defect rearranges the film widely. Nine more had saddles whose filled level lay over r²SCAN's conduction edge or within 0.3 eV of it, and at least four of those ionised. Even with their electrons kept at the defect, the nine fell by 25% on average (17% in HSE06 at those structures), and two by over 75%. At the same structures, 31 r²SCAN barriers differed in VASP by 0.05 eV (root mean square; 6%). Against the RPA at the same structures, 36 barriers of defects with H were on average 12% lower in r²SCAN, and 7 to 8% in HSE06 and DD-PBE0, while HISS's scattered by 12%. For 24 of bare vacancies, the root mean square difference was 5% in HSE06 and DD-PBE0, 10% in r²SCAN and 14% in HISS.", "lab_check": "We found no measured barrier or rate that is known to be this defect's, so these values are unchecked. Models of films' anneals and transistors' drift that were built on like calculations have missed their tests against measurements.", "cell": {"atoms": "In72 O108", "side_Å": 13.59, "film's_density_g/cm³": 6.77}, "site": "cell 7, site 117, an O that was chosen beside its cell's widest void", "charges": [{"charge": "0", "start": {"hydrogen_is": "H₂", "hydrogen": [{"nearest_O_Å": 2.197, "other_H_Å": 0.75, "Bader_charge_e": -0.01}, {"nearest_O_Å": 2.401, "other_H_Å": 0.75, "Bader_charge_e": -0.02}]}, "search": "33 relaxations at neighbouring places, 30 NEBs and 30 saddles", "hops": [{"hop": "from H₂ to one H on metal and a hydroxyl", "saddles_on_the_way": 1, "H_moves_Å": [0.78, 0.85], "film's_change": {"furthest_move": "O by 0.56 Å", "move_over_0.5_Å": "1 O", "bonds_broken": "2 In–O"}, "saddle": {"its_unstable_mode_moves_most": "H", "hydrogen": [{"nearest_O_Å": 1.316, "next_O_Å": 2.88, "between_those_O_Å": 2.66, "nearest_O's_metals": "In at 2.10 Å (6 O), In at 2.16 Å (5 O), In at 2.27 Å (5 O)", "other_H_Å": 0.93, "Bader_charge_e": 0.37}, {"nearest_O_Å": 2.241, "its_metals": "In at 2.00 Å (5 O)", "other_H_Å": 0.93, "Bader_charge_e": -0.38}], "atoms_within_3.5_Å_of_the_moving_H_xyz": "H 0.00 0.00 0.00; H -0.01 -0.15 0.92; O 0.03 0.04 -1.31; In -1.89 -0.76 -1.61; In 1.79 -1.38 -1.32; In -1.32 -1.37 1.82; O 2.63 0.57 -1.03; In 1.06 1.82 -1.96; O -2.89 0.01 0.49; O -1.95 -2.31 -0.04; O 1.04 -2.86 -0.08; O 0.80 3.16 -0.38", "imaginary_wavenumber_cm⁻¹": 648}, "end": {"hydrogen_is": "one H on metal and a hydroxyl", "hydrogen": [{"nearest_O_Å": 0.999, "next_O_Å": 2.72, "between_those_O_Å": 2.66, "nearest_O's_metals": "In at 2.15 Å (6 O), In at 2.21 Å (5 O), In at 2.40 Å (5 O)", "other_H_Å": 1.451, "Bader_charge_e": 0.56}, {"nearest_O_Å": 2.409, "its_metals": "In at 1.80 Å (4 O)", "other_H_Å": 1.451, "Bader_charge_e": -0.44}]}, "end_over_the_start_eV": {"r²SCAN": 0.08, "HSE06": 0.01, "DD-PBE0": 0.01, "HISS": 0.06, "HSE06, relaxed": -0.03}, "barrier_eV": {"r²SCAN": 0.33, "HSE06": 0.37, "DD-PBE0": 0.37, "HISS": 0.49, "HSE06, relaxed": 0.36}, "barrier's_range_across_methods": {"eV": 0.16, "percent_of_their_mean": 41}, "zero-point_change_eV": -0.03, "rates": {"100 °C": {"prefactor_THz": 12.0, "log10_of_the_rate_per_second": {"r²SCAN": 8.6, "HSE06": 8.1, "DD-PBE0": 8.1, "HISS": 6.5, "HSE06, relaxed": 8.2}, "range_in_decades": 2.1, "H's_rate_over_D's": 2.2}, "250 °C": {"prefactor_THz": 6.6, "log10_of_the_rate_per_second": {"r²SCAN": 9.6, "HSE06": 9.3, "DD-PBE0": 9.2, "HISS": 8.1, "HSE06, relaxed": 9.3}, "range_in_decades": 1.5, "H's_rate_over_D's": 2.0}, "400 °C": {"prefactor_THz": 4.5, "log10_of_the_rate_per_second": {"r²SCAN": 10.2, "HSE06": 9.9, "DD-PBE0": 9.9, "HISS": 9.0, "HSE06, relaxed": 9.9}, "range_in_decades": 1.2, "H's_rate_over_D's": 1.9}}}, {"hop": "from H₂ to one H on metal and a hydroxyl", "saddles_on_the_way": 1, "H_moves_Å": [0.98, 3.26], "film's_change": {"furthest_move": "In by 0.55 Å", "move_over_0.5_Å": "1 In", "bonds_made": "1 In–O"}, "saddle": {"its_unstable_mode_moves_most": "H", "hydrogen": [{"nearest_O_Å": 2.245, "its_metals": "In at 2.01 Å (5 O)", "other_H_Å": 0.929, "Bader_charge_e": -0.37}, {"nearest_O_Å": 1.331, "next_O_Å": 2.56, "between_those_O_Å": 2.84, "nearest_O's_metals": "In at 2.13 Å (5 O), In at 2.15 Å (5 O), In at 2.20 Å (4 O)", "its_metals": "In at 2.36 Å (5 O), In at 2.41 Å (5 O)", "other_H_Å": 0.929, "Bader_charge_e": 0.35}], "atoms_within_3.5_Å_of_the_moving_H_xyz": "H 0.00 0.00 0.00; H -0.29 0.84 0.29; O 0.43 -1.06 -0.68; In -2.01 0.32 1.19; In 1.19 0.42 -2.05; O -1.31 -1.62 1.49; O -2.56 -0.60 -0.73; In -1.24 -2.38 -0.56; In 2.39 -1.68 0.11; O -0.50 1.73 -2.41; O 2.18 1.11 1.79; O 2.97 -0.08 -0.98; O -1.10 1.21 2.80; In -2.40 0.96 -2.26", "imaginary_wavenumber_cm⁻¹": 680}, "end": {"hydrogen_is": "one H on metal and a hydroxyl", "hydrogen": [{"nearest_O_Å": 2.706, "its_metals": "In at 1.83 Å (5 O)", "other_H_Å": 2.155, "Bader_charge_e": -0.45}, {"nearest_O_Å": 0.976, "next_O_Å": 2.07, "between_those_O_Å": 2.7, "nearest_O's_metals": "In at 2.19 Å (5 O), In at 2.19 Å (5 O), In at 2.38 Å (5 O)", "other_H_Å": 2.155, "Bader_charge_e": 0.58}]}, "end_over_the_start_eV": {"r²SCAN": -0.03, "HSE06": -0.05, "DD-PBE0": -0.05, "HISS": 0.03, "HSE06, relaxed": -0.09}, "barrier_eV": {"r²SCAN": 0.37, "HSE06": 0.39, "DD-PBE0": 0.39, "HISS": 0.46, "HSE06, relaxed": 0.39}, "barrier's_range_across_methods": {"eV": 0.09, "percent_of_their_mean": 23}, "zero-point_change_eV": 0.0, "rates": {"100 °C": {"prefactor_THz": 2.5, "log10_of_the_rate_per_second": {"r²SCAN": 7.4, "HSE06": 7.1, "DD-PBE0": 7.1, "HISS": 6.1, "HSE06, relaxed": 7.2}, "range_in_decades": 1.2, "H's_rate_over_D's": 2.1}, "250 °C": {"prefactor_THz": 1.6, "log10_of_the_rate_per_second": {"r²SCAN": 8.6, "HSE06": 8.4, "DD-PBE0": 8.4, "HISS": 7.7, "HSE06, relaxed": 8.5}, "range_in_decades": 0.9, "H's_rate_over_D's": 2.0}, "400 °C": {"prefactor_THz": 1.1, "log10_of_the_rate_per_second": {"r²SCAN": 9.3, "HSE06": 9.1, "DD-PBE0": 9.1, "HISS": 8.6, "HSE06, relaxed": 9.2}, "range_in_decades": 0.7, "H's_rate_over_D's": 1.9}}}, {"hop": "H₂ moves to another place", "saddles_on_the_way": 3, "H_moves_Å": [5.0, 5.25], "film's_change": {"furthest_move": "O by 0.20 Å"}, "saddle": {"its_unstable_mode_moves_most": "H", "hydrogen": [{"nearest_O_Å": 1.937, "other_H_Å": 0.75, "Bader_charge_e": 0.08}, {"nearest_O_Å": 2.186, "its_metals": "In at 2.31 Å (4 O)", "other_H_Å": 0.75, "Bader_charge_e": -0.11}], "atoms_within_3.5_Å_of_the_moving_H_xyz": "H 0.00 0.00 0.00; H -0.41 0.58 -0.25; O 0.11 -1.70 1.37; In -1.31 -1.89 -0.26; O 1.43 1.67 0.96; In 0.94 0.13 2.37; O -1.39 -0.90 -2.01; O -1.03 2.23 -1.04; In 3.05 0.64 -0.21; O 2.57 -1.25 -1.29; In 0.81 3.03 -0.61; In -2.01 1.04 -2.37; O 2.86 -0.68 1.53; In 2.10 -2.51 0.78; O 2.23 1.91 -1.69", "imaginary_wavenumber_cm⁻¹": 288}, "end": {"hydrogen_is": "H₂", "hydrogen": [{"nearest_O_Å": 2.229, "other_H_Å": 0.752, "Bader_charge_e": 0.02}, {"nearest_O_Å": 2.575, "other_H_Å": 0.752, "Bader_charge_e": -0.04}]}, "end_over_the_start_eV": {"r²SCAN": 0.04, "HSE06": 0.05, "DD-PBE0": 0.05, "HISS": 0.03, "HSE06, relaxed": 0.06}, "barrier_eV": {"r²SCAN": 0.53, "HSE06": 0.53, "DD-PBE0": 0.53, "HISS": 0.54, "HSE06, relaxed": 0.53}, "barrier's_range_across_methods": {"eV": 0.02, "percent_of_their_mean": 3}, "zero-point_change_eV": 0.03, "rates": {"100 °C": {"prefactor_THz": 0.55, "log10_of_the_rate_per_second": {"r²SCAN": 4.6, "HSE06": 4.6, "DD-PBE0": 4.6, "HISS": 4.4, "HSE06, relaxed": 4.6}, "range_in_decades": 0.2, "H's_rate_over_D's": 1.2}, "250 °C": {"prefactor_THz": 0.64, "log10_of_the_rate_per_second": {"r²SCAN": 6.7, "HSE06": 6.7, "DD-PBE0": 6.7, "HISS": 6.6, "HSE06, relaxed": 6.7}, "range_in_decades": 0.2, "H's_rate_over_D's": 1.3}, "400 °C": {"prefactor_THz": 0.68, "log10_of_the_rate_per_second": {"r²SCAN": 7.9, "HSE06": 7.9, "DD-PBE0": 7.9, "HISS": 7.8, "HSE06, relaxed": 7.9}, "range_in_decades": 0.1, "H's_rate_over_D's": 1.3}}}]}], "note_on_the_runs": "A run of rough relaxations has up to four, with the time of all and the steps of the longest.", "run_times": ["rough r²SCAN relaxations of a search, in our DFT code, 9 runs (182 atoms): 131 to 620 s each on 8 vCPUs (AMD EPYC).", "rough r²SCAN bands, with their saddles and descents, in our DFT code, 30 runs (182 atoms): 201 to 2,840 s each on 8 vCPUs (AMD EPYC, Intel Xeon).", "r²SCAN saddle search and single point, in our DFT code, 3 runs (182 atoms): 315 to 410 s each on 8 vCPUs (AMD EPYC).", "single points in HSE06, DD-PBE0, HISS, with the search for lower states, in our DFT code, 6 runs (182 atoms): 39 to 58 s each on one H200.", "HSE06 saddle search and single point, in our DFT code, 3 runs (182 atoms): 30 to 41 s each on one H200.", "r²SCAN relaxation and single point, in our DFT code, 3 runs (182 atoms): 289 to 348 s each on 8 vCPUs (AMD EPYC).", "HSE06 relaxation and single point, in our DFT code, 3 runs (182 atoms): 23 to 31 s each on one H200.", "the whole cell's rough r²SCAN force constants, by finite differences, in our DFT code, 4 runs (182 atoms): 238 to 273 s each on one H200."]}